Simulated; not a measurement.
{"formula": "Ca2TaN3", "space_group": "Cmce", "property": "Bader charges", "method": {"name": "r²SCAN, with Bader's analysis of the density", "program": "our DFT code", "known_error": "In our tests on over 100 crystals, our DFT code's and VASP's mean charges of an element differed by 0.01 e in the median, and by about 0.3 e at most, in perchlorates, where our DFT code's match a calculation with all the electrons."}, "notes": ["Sites are numbered by element in the order of the structure's list, and are given only where an element's atoms differ by 0.05 e or more.", "A Bader charge is not an oxidation state: in a salt it's usually smaller, and in an alloy it also counts how the atoms share the space.", "Our own script averages the atoms' charges, and gives any maximum of the density on a bond between two like atoms of a non-metal or metalloid to those atoms.", "The values leave out spin–orbit coupling.", "The remaining notes are on the crystal's structure and ground state.", "The gap in r²SCAN is typically 20 to 30% too narrow, by our tests."], "caution": "The crystal's structure or ground state is in some doubt; see the notes after the results.", "structure": {"cell": {"a": 5.803, "b": 11.084, "c": 11.65}, "sites": [["Ca", "8f", 0, 0.0371, 0.1463], ["Ca", "8f", 0, 0.1274, 0.5794], ["Ta", "8f", 0, 0.2522, 0.3414], ["N", "8e", 0.25, 0.3197, 0.25], ["N", "8f", 0, 0.0793, 0.363], ["N", "8f", 0, 0.1578, 0.9794]], "relaxed_in": "r²SCAN", "starting_structure": "a guess, made by putting other elements into a known structure and scaling its cell"}, "values": {"mean_charges_e": {"Ca": 1.5, "Ta": 2.33, "N": -1.78}, "charges_of_unlike_sites_e": {"N1": -1.75, "N2": -1.84, "N3": -1.75}, "mean_basin_volumes_Å3": {"Ca": 13.1, "Ta": 12.1, "N": 18.5}}, "ground_state": {"method": "r²SCAN", "program": "our DFT code", "energy_above_hull_meV_per_atom": 108, "magnetic_order": "none"}, "notes_on_the_results": {"notes": ["The remaining notes are on the crystal's structure and ground state.", "The crystal's relaxation moved far from the starting structure.", "The crystal lies 108 meV per atom above another structure of this formula, one built by analogy with a form of Mg₂TaN₃, in space group Cmc2_1."]}, "run_times": {"this_property": ["Our DFT code, r²SCAN single point with Bader charges (24 atoms, 120 k-points): 13 s on 16 vCPUs (AMD EPYC)."]}}